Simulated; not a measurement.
{"material": "One layer of PtSe₂ on one polar layer of α-In₂Se₃-type Ga₂Se₃, in both of its polarities", "series": ["One layer of a semiconductor on one of α-In₂Se₃-type Ga₂Se₃: the semiconductor, and with it the polar layer's strain changes", "One layer of PtSe₂ on one polar layer: the polar layer, and with it that layer's strain changes"], "method": "Plane-wave PAW DFT in VASP, with static nuclei and a dipole correction, for a free-standing stack. It's relaxed in r²SCAN+rVV10 at 480 eV and 12×12 k-points, and again in each of rev-vdW-DF2 and optB86b-vdW, on that method's own lattice. The cell has 1×1 of the semiconductor, on its own lattice, over 1×1 of the polar layer, which is strained to fit it. Their lattices are 0° apart. HSE06-D3(BJ) gives single points on the r²SCAN+rVV10 structures, at 350 eV and 9×9 k-points. Levels are generalised Kohn–Sham ones, on the mesh and the lines of symmetry, or for HSE06 on its mesh and at the main method's edges and valleys. Spin–orbit coupling is left out unless it's named, and starts with spin were tried in r²SCAN+rVV10. Each layer's type of structure is assumed, and it may never have been made in that form. In each polarity, every registry in which the layers share a threefold axis was roughly relaxed in rev-vdW-DF2, with the semiconductor as it is and turned by 60°, and all methods take the lowest. No lower symmetry was tried. The FFT grids are set by hand, so that compared runs share them, and VASP warns wherever one is under its accurate size.", "definitions": "The binding energy is against the layers alone on the same lattice, per area of one interface, and a spacing is between the facing planes of atoms. The potential's step is the electrostatic potential in the vacuum above less that below, and so is positive where the dipole points up. An electron's vacuum level is that much higher below than above. The polarisation is the dipole per area, which is ε₀ times the step. The moved electrons are those that cross the middle of a gap as the layers are put together. A layer's edge is its highest filled or lowest empty state that lies mostly on its atoms, and is null if under 70% of that state does, if it may be a nearly free state, if the filled and empty bands cross, or if none was among the calculated bands.", "known_errors": ["These junctions weren't checked against measurements. The polar layer's strain moves its band edges, and a real junction would have a moiré in its place.", "These methods' gaps, HSE06's included, are usually under a free layer's quasiparticle gap, so they can close the gap, and move charge across it, where a real junction wouldn't."], "layers_from_the_bottom": [{"layer": "α-In₂Se₃-type Ga₂Se₃", "structure": "of α-In₂Se₃'s type", "r²SCAN+rVV10": {"own_lattice_constant_A": 3.776, "strain_percent": -2.36, "size_of_its_own_step_V": 1.343}}, {"layer": "PtSe₂", "structure": "octahedral (T)", "r²SCAN+rVV10": {"own_lattice_constant_A": 3.687, "strain_percent": 0.0, "size_of_its_own_step_V": 0.0}}], "polarities": {"its dipole towards the semiconductor, which lies on its fourfold side": {"binding_energy_meV_per_A2": {"r²SCAN+rVV10": 17.05}, "spacing_A": {"r²SCAN+rVV10": 3.18, "rev-vdW-DF2": 3.02, "optB86b-vdW": 3.03}, "potential's_step_V": {"r²SCAN+rVV10": 1.117, "rev-vdW-DF2": 0.89, "optB86b-vdW": 0.91, "HSE06-D3(BJ)": 1.21}, "electrons_moved_up_to_the_semiconductor_1e12_per_cm2": {"r²SCAN+rVV10": [6.19]}, "gap_eV": {"r²SCAN+rVV10": 0.678, "rev-vdW-DF2": 0.551, "rev-vdW-DF2 with spin–orbit coupling": 0.54, "optB86b-vdW": 0.561, "HSE06": 1.061}, "valence_and_conduction_edges_against_the_vacuum_above_eV": {"r²SCAN+rVV10": [-5.041, -4.363], "rev-vdW-DF2": [-5.075, -4.524], "rev-vdW-DF2 with spin–orbit coupling": [-5.063, -4.523], "optB86b-vdW": [-5.024, -4.462], "HSE06": [-5.205, -4.145]}, "their_places": {"r²SCAN+rVV10": ["0.28 of the way from Γ to M, with 100% and 0% on the layers from the bottom", "0.44 of the way from Γ to M, with 4% and 96% on the layers from the bottom"], "rev-vdW-DF2 with spin–orbit coupling": ["0.24 of the way from Γ to M, with 100% and 0% on the layers from the bottom", "0.44 of the way from Γ to M, with 6% and 94% on the layers from the bottom"], "HSE06": ["0.28 of the way from Γ to M, with 100% and 0% on the layers from the bottom", "0.44 of the way from Γ to M, with 3% and 97% on the layers from the bottom"]}, "alignment": {"r²SCAN+rVV10": "staggered, with the valence edge on the polar layer and the conduction edge on the semiconductor", "rev-vdW-DF2": "staggered, with the valence edge on the polar layer and the conduction edge on the semiconductor", "rev-vdW-DF2 with spin–orbit coupling": "staggered, with the valence edge on the polar layer and the conduction edge on the semiconductor", "optB86b-vdW": "staggered, with the valence edge on the polar layer and the conduction edge on the semiconductor", "HSE06": "staggered, with the valence edge on the polar layer and the conduction edge on the semiconductor"}, "semiconductor's_valence_and_conduction_edges_over_the_polar_layer's_eV": {"r²SCAN+rVV10": [-0.885, null], "rev-vdW-DF2": [null, null], "rev-vdW-DF2 with spin–orbit coupling": [null, -0.381], "optB86b-vdW": [null, null], "HSE06": [-0.902, null]}, "semiconductor's_edges_against_the_vacuum_below_the_polar_layer_eV": {"r²SCAN+rVV10": [-7.043, -5.48], "rev-vdW-DF2": [null, -5.414], "rev-vdW-DF2 with spin–orbit coupling": [null, -5.411], "optB86b-vdW": [null, -5.372], "HSE06": [-7.317, -5.354]}}, "its dipole away from the semiconductor, which lies on its sixfold side": {"binding_energy_meV_per_A2": {"r²SCAN+rVV10": 18.26}, "spacing_A": {"r²SCAN+rVV10": 3.1, "rev-vdW-DF2": 2.89, "optB86b-vdW": 2.9}, "potential's_step_V": {"r²SCAN+rVV10": -1.451, "rev-vdW-DF2": -1.247, "optB86b-vdW": -1.255, "HSE06-D3(BJ)": -1.498}, "electrons_moved_up_to_the_semiconductor_1e12_per_cm2": {"r²SCAN+rVV10": [3.53]}, "gap_eV": {"r²SCAN+rVV10": 0.985, "rev-vdW-DF2": 0.595, "rev-vdW-DF2 with spin–orbit coupling": 0.487, "optB86b-vdW": 0.616, "HSE06": 1.378}, "valence_and_conduction_edges_against_the_vacuum_above_eV": {"r²SCAN+rVV10": [-5.916, -4.931], "rev-vdW-DF2": [-5.716, -5.122], "rev-vdW-DF2 with spin–orbit coupling": [-5.602, -5.115], "optB86b-vdW": [-5.68, -5.063], "HSE06": [-6.109, -4.731]}, "their_places": {"r²SCAN+rVV10": ["0.31 of the way from Γ to K, with 18% and 82% on the layers from the bottom", "M, with 95% and 5% on the layers from the bottom"], "rev-vdW-DF2 with spin–orbit coupling": ["0.31 of the way from Γ to K, with 21% and 79% on the layers from the bottom", "0.96 of the way from Γ to M, with 92% and 8% on the layers from the bottom"], "HSE06": ["Γ, with 0% and 100% on the layers from the bottom", "M, with 95% and 5% on the layers from the bottom"]}, "alignment": {"r²SCAN+rVV10": "staggered, with the valence edge on the semiconductor and the conduction edge on the polar layer", "rev-vdW-DF2": "staggered, with the valence edge on the semiconductor and the conduction edge on the polar layer", "rev-vdW-DF2 with spin–orbit coupling": "staggered, with the valence edge on the semiconductor and the conduction edge on the polar layer", "optB86b-vdW": "staggered, with the valence edge on the semiconductor and the conduction edge on the polar layer", "HSE06": "staggered, with the valence edge on the semiconductor and the conduction edge on the polar layer"}, "semiconductor's_valence_and_conduction_edges_over_the_polar_layer's_eV": {"r²SCAN+rVV10": [0.389, 0.547], "rev-vdW-DF2": [null, 0.555], "rev-vdW-DF2 with spin–orbit coupling": [0.474, 0.549], "optB86b-vdW": [null, 0.558], "HSE06": [0.448, 0.564]}, "semiconductor's_edges_against_the_vacuum_below_the_polar_layer_eV": {"r²SCAN+rVV10": [-4.465, -2.932], "rev-vdW-DF2": [-4.47, -3.32], "rev-vdW-DF2 with spin–orbit coupling": [-4.37, -3.333], "optB86b-vdW": [-4.425, -3.251], "HSE06": [-4.611, -2.668]}}}, "changes_as_the_dipole_turns_towards_the_semiconductor": {"energy_meV_per_A2": {"r²SCAN+rVV10": 1.21, "rev-vdW-DF2": 1.98, "optB86b-vdW": 1.82, "HSE06-D3(BJ)": 2.09}, "methods_agree_on_the_lower_polarity": "yes", "potential's_step_V": {"r²SCAN+rVV10": 2.568, "rev-vdW-DF2": 2.137, "optB86b-vdW": 2.164, "HSE06-D3(BJ)": 2.708}, "mean_electrostatic_potential_at_the_semiconductor's_atoms_over_the_polar_layer's_V": {"r²SCAN+rVV10": 1.237, "rev-vdW-DF2": 1.0, "rev-vdW-DF2 with spin–orbit coupling": 0.989, "optB86b-vdW": 1.016, "HSE06": 1.326}, "semiconductor's_valence_edge_over_the_polar_layer's_eV": {"r²SCAN+rVV10": -1.274, "HSE06": -1.35, "methods_agree_on_the_sign": "yes"}, "semiconductor's_conduction_edge_over_the_polar_layer's_eV": {"rev-vdW-DF2 with spin–orbit coupling": -0.93}}, "r²SCAN+rVV10_structure_with_the_dipole_towards_the_semiconductor": {"cell_A": [[3.1932, -1.8436, 0.0], [3.1932, 1.8436, 0.0], [0.0, 0.0, 27.0]], "fractional_positions": {"Se": "0.3333 0.3333 0.2745; 0.6667 0.6667 0.3811; 0.3333 0.3333 0.5105; 0.0000 0.0000 0.6283; 0.3333 0.3333 0.7265", "Ga": "0.0000 0.0000 0.3213; 0.6667 0.6667 0.4671", "Pt": "0.6667 0.6667 0.6772"}}, "run_times": ["r²SCAN+rVV10 relaxation in VASP, 7 runs (3 to 8 atoms): 47 to 775 s each on 8 vCPUs (AMD EPYC).", "rev-vdW-DF2 relaxation in VASP, 17 runs (3 to 8 atoms): 55 to 302 s each on 8 vCPUs (AMD EPYC, Intel Xeon).", "r²SCAN+rVV10 single point and bands in VASP, 2 runs (8 atoms): 128 to 245 s each on 16 vCPUs (AMD EPYC, Intel Xeon).", "r²SCAN+rVV10 single points in VASP (3 atoms): 249 s on 8 vCPUs (AMD EPYC).", "rev-vdW-DF2 single point and bands in VASP, 2 runs (8 atoms): 141 to 150 s each on 16 vCPUs (AMD EPYC).", "rev-vdW-DF2 single point and bands with spin–orbit coupling in VASP, 2 runs (8 atoms): 283 to 438 s each on 32 vCPUs (AMD EPYC).", "rev-vdW-DF2 single points in VASP (3 atoms): 99 s on 8 vCPUs (AMD EPYC).", "optB86b-vdW relaxation in VASP, 5 runs (3 to 8 atoms): 74 to 386 s each on 8 vCPUs (AMD EPYC, Intel Xeon).", "optB86b-vdW single point and bands in VASP, 2 runs (8 atoms): 92 to 170 s each on 16 vCPUs (AMD EPYC, Intel Xeon).", "optB86b-vdW single points in VASP (3 atoms): 109 s on 8 vCPUs (AMD EPYC).", "r²SCAN+rVV10 single points with spin in VASP, 2 runs (8 atoms): 507 to 616 s each on 8 vCPUs (AMD EPYC).", "r²SCAN+rVV10 single points of the layers, together and alone, in VASP, 2 runs (8 atoms): 316 to 532 s each on 8 vCPUs (AMD EPYC).", "HSE06-D3(BJ) single point in VASP, 2 runs (8 atoms): 973 to 1,967 s each on 32 vCPUs (AMD EPYC)."]}